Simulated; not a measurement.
{"series": "added HX (8.5 per nm², or 3/4 for each (1×1) cell of the unreconstructed face), on bare MgO(100)", "what_changes": "the halogen X", "about": "These values are gathered from the members' own records, and the series may have further members that aren't given here. A pair of members is compared in the methods that have both. The methods disagree on it if two put it in opposite orders, each by more than any stated margin, and it's otherwise too close to tell if one is within that margin. Signs are counted likewise. A percentage is null where the mean size is within the margin. Agreement between methods doesn't show that they're right.", "quantities": [{"quantity": "the mean energy of HX(g) → HX(surface, split or whole), in eV", "methods_and_checks": ["r²SCAN+rVV10, on the lowest structures that a search on learned potentials and DFT's relaxations found. A mean or a change counts from the starting surface. RPBE, rev-vdW-DF2 and HSE06 are single points on the r²SCAN+rVV10 structures and lattice, and of those only rev-vdW-DF2 has dispersion. The cell keeps the untreated lattice, so a modified layer can be strained. Energies have no zero-point, thermal or spin–orbit terms, and none is a barrier. These values haven't been checked against measurements."], "members": [{"member": "F", "note": "Back bonds broken in the cell: 26. Added atoms that lie beneath a neighbour, other than H on N, O or a halogen: 0. Atoms other than H, N, O, S and halogens that lie over 1.2 Å from the starting places that they best match: 4 Mg (up to 5.2 Å; 4 lifted by over 1.5 Å, and at most 2.2). Still whole: 0 of the 12 HF. New bonds among the surface's own atoms: 4 Mg–O. Formed, and still on the surface: 3 H₂O (3 bonded to an atom of the surface).", "r²SCAN+rVV10": -1.88, "RPBE": -1.38, "rev-vdW-DF2": -1.67, "HSE06": -1.68}, {"member": "Cl", "note": "Back bonds broken in the cell: 20. Added atoms that lie beneath a neighbour, other than H on N, O or a halogen: 8. Atoms other than H, N, O, S and halogens that lie over 1.2 Å from the starting places that they best match: 4 Mg (up to 6.3 Å; 4 lifted by over 1.5 Å, and at most 4.0). Still whole: 0 of the 12 HCl.", "r²SCAN+rVV10": -1.33, "RPBE": -0.88, "rev-vdW-DF2": -1.17, "HSE06": -1.16}, {"member": "Br", "note": "Back bonds broken in the cell: 20. Added atoms that lie beneath a neighbour, other than H on N, O or a halogen: 8. Atoms other than H, N, O, S and halogens that lie over 1.2 Å from the starting places that they best match: 4 Mg (up to 6.4 Å; 4 lifted by over 1.5 Å, and at most 4.3). Still whole: 0 of the 12 HBr.", "r²SCAN+rVV10": -1.37, "RPBE": -0.87, "rev-vdW-DF2": -1.18, "HSE06": -1.19}], "agreement": {"margin": 0.03, "all methods": {"on_each_member's_sign": {"agree": 3, "disagree": 0}, "on_each_pair's_order": {"agree": 2, "disagree": 0, "too_close_to_tell": 1}}, "RPBE against r²SCAN+rVV10": {"on_each_member's_sign": {"agree": 3, "disagree": 0}, "on_each_pair's_order": {"agree": 2, "disagree": 0, "too_close_to_tell": 1}, "mean_difference": 0.483, "mean_absolute_difference_as_percent_of_the_mean_size": 31.7, "mean_absolute_difference_in_changes_between_members_as_percent_of_their_mean_size": 9.1}, "rev-vdW-DF2 against r²SCAN+rVV10": {"on_each_member's_sign": {"agree": 3, "disagree": 0}, "on_each_pair's_order": {"agree": 2, "disagree": 0, "too_close_to_tell": 1}, "mean_difference": 0.187, "mean_absolute_difference_as_percent_of_the_mean_size": 12.2, "mean_absolute_difference_in_changes_between_members_as_percent_of_their_mean_size": 9.1}, "HSE06 against r²SCAN+rVV10": {"on_each_member's_sign": {"agree": 3, "disagree": 0}, "on_each_pair's_order": {"agree": 2, "disagree": 0, "too_close_to_tell": 1}, "mean_difference": 0.183, "mean_absolute_difference_as_percent_of_the_mean_size": 12.0, "mean_absolute_difference_in_changes_between_members_as_percent_of_their_mean_size": 5.5}}}, {"quantity": "the rise of the vacuum level over the slab's inside, in eV", "methods_and_checks": ["r²SCAN+rVV10, on the lowest structures that a search on learned potentials and DFT's relaxations found. A mean or a change counts from the starting surface. RPBE, rev-vdW-DF2 and HSE06 are single points on the r²SCAN+rVV10 structures and lattice, and of those only rev-vdW-DF2 has dispersion. The cell keeps the untreated lattice, so a modified layer can be strained. Energies have no zero-point, thermal or spin–orbit terms, and none is a barrier. These values haven't been checked against measurements. A rebuilt layer's shift of levels depends on the structure that its search ended in, which all the methods share. In 76 such layers a second search moved it by a mean 22% (0.24 eV) in r²SCAN+rVV10, and by up to 2 eV, with a change of sign. It moved 78 plain overlayers' shifts by a mean 4%, and seven of those by 0.05 to 0.5 eV."], "members": [{"member": "F", "r²SCAN+rVV10": 0.0, "RPBE": 0.04, "rev-vdW-DF2": -0.05, "HSE06": 0.11}, {"member": "Cl", "r²SCAN+rVV10": 1.86, "RPBE": 1.91, "rev-vdW-DF2": 1.75, "HSE06": 2.0}, {"member": "Br", "r²SCAN+rVV10": 2.12, "RPBE": 2.14, "rev-vdW-DF2": 1.97, "HSE06": 2.26}], "agreement": {"margin": 0.03, "all methods": {"on_each_member's_sign": {"agree": 2, "disagree": 1}, "on_each_pair's_order": {"agree": 3, "disagree": 0}}, "RPBE against r²SCAN+rVV10": {"on_each_member's_sign": {"agree": 2, "disagree": 0, "too_close_to_tell": 1}, "on_each_pair's_order": {"agree": 3, "disagree": 0}, "mean_difference": 0.0367, "mean_absolute_difference_as_percent_of_the_mean_size": 2.8, "mean_absolute_difference_in_changes_between_members_as_percent_of_their_mean_size": 1.4}, "rev-vdW-DF2 against r²SCAN+rVV10": {"on_each_member's_sign": {"agree": 2, "disagree": 0, "too_close_to_tell": 1}, "on_each_pair's_order": {"agree": 3, "disagree": 0}, "mean_difference": -0.103, "mean_absolute_difference_as_percent_of_the_mean_size": 7.8, "mean_absolute_difference_in_changes_between_members_as_percent_of_their_mean_size": 4.7}, "HSE06 against r²SCAN+rVV10": {"on_each_member's_sign": {"agree": 2, "disagree": 0, "too_close_to_tell": 1}, "on_each_pair's_order": {"agree": 3, "disagree": 0}, "mean_difference": 0.13, "mean_absolute_difference_as_percent_of_the_mean_size": 9.8, "mean_absolute_difference_in_changes_between_members_as_percent_of_their_mean_size": 1.4}}}, {"quantity": "the energy to take off MgX₂(g), in eV", "methods_and_checks": ["r²SCAN+rVV10. Each value is one local removal from the lowest structure that a search found, with ligands from within 5 Å. What stays behind was only relaxed, so a value is an upper bound, and can jump by several eV between members with the atom that was within reach and how well its hole heals. All the methods share those structures, so their agreement doesn't make such a jump a trend in etching. None has been checked against a measurement. RPBE, rev-vdW-DF2 and HSE06 are single points on the r²SCAN+rVV10 structures and lattice, and of those only rev-vdW-DF2 has dispersion. The cell keeps the untreated lattice, so a modified layer can be strained. Energies have no zero-point, thermal or spin–orbit terms, and none is a barrier."], "members": [{"member": "F", "note": "Bonds cut: 3 Mg–O and 5 Mg–F. It had 2 of its 2 ligands already.", "r²SCAN+rVV10": 5.7, "RPBE": 4.16, "rev-vdW-DF2": 4.98, "HSE06": 5.05}, {"member": "Cl", "note": "Bonds cut: 4 Mg–Cl. It had 2 of its 2 ligands already.", "r²SCAN+rVV10": 3.16, "RPBE": 2.68, "rev-vdW-DF2": 2.95, "HSE06": 2.83}, {"member": "Br", "note": "Bonds cut: 4 Mg–Br. It had 2 of its 2 ligands already.", "r²SCAN+rVV10": 3.23, "RPBE": 2.6, "rev-vdW-DF2": 2.97, "HSE06": 2.8}], "agreement": {"margin": 0.03, "all methods": {"on_each_member's_sign": {"agree": 3, "disagree": 0}, "on_each_pair's_order": {"agree": 2, "disagree": 1}}, "RPBE against r²SCAN+rVV10": {"on_each_member's_sign": {"agree": 3, "disagree": 0}, "on_each_pair's_order": {"agree": 2, "disagree": 1}, "mean_difference": -0.883, "mean_absolute_difference_as_percent_of_the_mean_size": 21.9, "mean_absolute_difference_in_changes_between_members_as_percent_of_their_mean_size": 41.7}, "rev-vdW-DF2 against r²SCAN+rVV10": {"on_each_member's_sign": {"agree": 3, "disagree": 0}, "on_each_pair's_order": {"agree": 2, "disagree": 0, "too_close_to_tell": 1}, "mean_difference": -0.397, "mean_absolute_difference_as_percent_of_the_mean_size": 9.8, "mean_absolute_difference_in_changes_between_members_as_percent_of_their_mean_size": 20.1}, "HSE06 against r²SCAN+rVV10": {"on_each_member's_sign": {"agree": 3, "disagree": 0}, "on_each_pair's_order": {"agree": 2, "disagree": 0, "too_close_to_tell": 1}, "mean_difference": -0.47, "mean_absolute_difference_as_percent_of_the_mean_size": 11.7, "mean_absolute_difference_in_changes_between_members_as_percent_of_their_mean_size": 12.6}}}, {"quantity": "the energy to take off H₂O(g), in eV", "methods_and_checks": ["r²SCAN+rVV10. Each value is one local removal from the lowest structure that a search found, with ligands from within 5 Å. What stays behind was only relaxed, so a value is an upper bound, and can jump by several eV between members with the atom that was within reach and how well its hole heals. All the methods share those structures, so their agreement doesn't make such a jump a trend in etching. None has been checked against a measurement. RPBE, rev-vdW-DF2 and HSE06 are single points on the r²SCAN+rVV10 structures and lattice, and of those only rev-vdW-DF2 has dispersion. The cell keeps the untreated lattice, so a modified layer can be strained. Energies have no zero-point, thermal or spin–orbit terms, and none is a barrier."], "members": [{"member": "F", "note": "Bonds cut: 1 Mg–O. It had 2 of its 2 ligands already.", "r²SCAN+rVV10": 1.01, "RPBE": 0.57, "rev-vdW-DF2": 0.88, "HSE06": 0.78}, {"member": "Cl", "note": "Bonds cut: 4 Mg–O and 1 O–H. It had 1 of its 2 ligands, and took 1 from other atoms. With the rest in its lowest known form it would be 2.37 eV in r²SCAN+rVV10.", "r²SCAN+rVV10": 2.85, "RPBE": 2.06, "rev-vdW-DF2": 2.59, "HSE06": 2.53}, {"member": "Br", "note": "Bonds cut: 3 Mg–O and 1 O–H. It had 1 of its 2 ligands, and took 1 from other atoms.", "r²SCAN+rVV10": 2.94, "RPBE": 1.91, "rev-vdW-DF2": 2.6, "HSE06": 2.49}], "agreement": {"margin": 0.03, "all methods": {"on_each_member's_sign": {"agree": 3, "disagree": 0}, "on_each_pair's_order": {"agree": 2, "disagree": 1}}, "RPBE against r²SCAN+rVV10": {"on_each_member's_sign": {"agree": 3, "disagree": 0}, "on_each_pair's_order": {"agree": 2, "disagree": 1}, "mean_difference": -0.753, "mean_absolute_difference_as_percent_of_the_mean_size": 33.2, "mean_absolute_difference_in_changes_between_members_as_percent_of_their_mean_size": 30.6}, "rev-vdW-DF2 against r²SCAN+rVV10": {"on_each_member's_sign": {"agree": 3, "disagree": 0}, "on_each_pair's_order": {"agree": 2, "disagree": 0, "too_close_to_tell": 1}, "mean_difference": -0.243, "mean_absolute_difference_as_percent_of_the_mean_size": 10.7, "mean_absolute_difference_in_changes_between_members_as_percent_of_their_mean_size": 10.9}, "HSE06 against r²SCAN+rVV10": {"on_each_member's_sign": {"agree": 3, "disagree": 0}, "on_each_pair's_order": {"agree": 2, "disagree": 1}, "mean_difference": -0.333, "mean_absolute_difference_as_percent_of_the_mean_size": 14.7, "mean_absolute_difference_in_changes_between_members_as_percent_of_their_mean_size": 11.4}}}]}